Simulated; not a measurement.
{"property": "binding of a point defect to a dislocation", "host": "Ru", "host_structure": "hcp", "dislocation": "basal ⟨a⟩ edge dislocation", "burgers_vector": "1/3⟨11-20⟩, 2.69 Å long", "line": "⟨1-100⟩", "glide_plane": "(0001)", "defect": "Mn in place of Ru", "series": ["Substitutes for Ru, and its vacancy, at the basal ⟨a⟩ edge dislocation in Ru, by defect", "Mn in place of Ru at the dislocations of Ru, by dislocation", "Substitutional Mn at the basal ⟨a⟩ edge dislocation in hcp elements, by host"], "definition": "The defect's energy in the perfect crystal less that at its best place found at the core, each over the same cell without it, so that a positive value means attraction. The defect is defined by the atoms added and removed, and may take any shape.", "cell": "A periodic cell of 744 atoms, 9.3 Å long along the line, has two straight dislocations of opposite sign. Each lies 23 Å from the nearest other, and the cell was strained to cancel its mean normal stresses across the line, which leaves shear stresses of up to 1.7 GPa. Like dislocations repeat every 42 Å on a glide plane, which makes a split or spread core narrower than a lone one. One dislocation takes the defect.", "method": "Plane-wave PAW DFT in our DFT code, at 0 K, with no vibrations or spin–orbit coupling. Every run has a cutoff of 330 eV (the middle of its fade, and below the program's default for many elements), with our DFT code's larger frozen core for Ru, and Gaussian smearing of 0.25 eV. PBEsol relaxed the structures, at its own lattice. The values in r²SCAN and RPBE are single points on those, scaled to each one's own volume. Each supercell's energy follows our DFT code's search for lower electronic states, magnetic ones included. The reference is a perfect supercell of 256 atoms with the same length along the line. Forces are under 0.02 eV/Å, with the atoms over 11 Å across the line from the defect held, on a 1×1×2 k-mesh that is shifted by a quarter step. Half-shifted meshes of 2×2×6 and 3×3×7 in the two cells, run from the same moments with no new search, change PBEsol's binding by +0.00 eV, which is added to each method's value. They also decide between places within 0.08 eV.", "search": "At the core the learned potential PET-OMat made 47 relaxations, from unlike sites and from random leaps. DFT relaxed 5 structures: the lowest of those and some sites picked for their strain or bonding. The perfect crystal was searched likewise, with 1 in DFT.", "known_errors": "This kind of calculation narrowly missed its check against measurements. r²SCAN gave 9 of 13 bindings within a factor of 1.5 (median error 18%), while H in Al, N in Fe, O in Ta and Ag in Al were 36 to 70% too weak. Differences between like cases had 13 of 16 signs right, but a median error of 53%, where 50% was allowed. That covers only the hosts Al, Fe, Ni, Cu, Ag, Ta and W. In a test with embedded-atom potentials, this cell bound a vacancy 35% more strongly in Mg and 9% more strongly in Zr than a cell over twice as wide. In 5 DFT repeats, a line at least half as long again changed the binding by 0.015 eV (3%) on average. In 11 random cases, a search twice as wide and from another seed changed none by over 0.03 eV (3%). On nine bindings in Al, Cu, Mo and W, eight of them in smaller cells, r²SCAN in VASP differed by 0.012 eV (2%) on average, and by at most 0.035 eV (9%). On 27 in Al, Nb and Ta it differed by 0.029 eV (4%) on average, and most for Fe, whose moments differed too: by 0.12 eV (14%) in Ta, and by 0.23 eV in Nb, where our DFT code found no binding. In 58 tests of r²SCAN, PBEsol and RPBE on small cells, these settings gave forces within 0.5% of those at 600 eV with the default cores.", "doubts": ["Some of these results are doubtful; see the notes after them."], "binding_energy_eV": {"PBEsol": 0.47, "r²SCAN": 0.52, "RPBE": 0.45}, "agreement": "All find attraction. They span 0.07 eV, or 15% of their mean size.", "by_place": {"about": "PBEsol's binding at each unlike place that it relaxed, on the relaxations' mesh, plus the finer meshes' change of the best place's binding. So the other rows can be 0.1 eV off.", "columns": ["x from the core's middle (Å)", "y", "the clean site's volume (% over the crystal's)", "nearest atoms", "binding (eV)"], "rows": [[-2.2, -0.5, -2.1, "11 Ru at 2.43–2.86 Å", 0.47], [-3.5, -0.5, -2.5, "11 Ru at 2.43–2.73 Å", 0.45], [-2.3, -2.6, -5.0, "12 Ru at 2.51–2.67 Å", 0.35], [3.3, 1.8, 12.0, "12 Ru at 2.55–3.12 Å", 0.05], [8.3, -10.9, -0.2, "12 Ru at 2.59–2.67 Å", 0.02, "between the dislocations"]]}, "structures_in_PBEsol": {"about": "Of the main states. Atoms are given in Å from the guest, with z along the line, and at the core y normal to (0001). The crystal's nearest neighbours are 2.66 Å apart. A Löwdin charge depends on its basis, and suits only a comparison of the two places.", "clean_core": {"atoms_unlike_the_crystal's_by_common_neighbour_analysis_in_4.66_ang_of_line": {"fcc": 4, "other": 10}}, "at_the_core": {"ang_from_the_core's_middle": 2.3, "side": "the extra half-plane's (compressed)", "clean_site's_Voronoi_volume_percent_over_the_crystal's": -2.1, "nearest_atoms": "11 Ru at 2.43–2.86 Å", "ang_off_its_site": 0.06, "host_atoms_that_moved_over_0.3_bonds": 0, "Lowdin_charge_e": 0.36, "moment_added_to_the_cell_muB": 1.0, "guest's_Hirshfeld_moment_muB": 1.17, "atoms": ["Mn 0.00 0.00 0.00", "Ru 2.43 0.12 -0.07", "Ru -2.44 0.25 0.07", "Ru -0.08 -2.02 -1.48", "Ru 1.19 -2.05 0.82", "Ru -0.45 2.29 1.01", "Ru -1.37 -1.98 0.85", "Ru 1.21 0.10 2.25", "Ru -1.24 0.13 -2.26", "Ru -1.25 0.10 2.35", "Ru 1.22 0.07 -2.37", "Ru 1.15 2.34 -1.20", "Ru -2.00 2.41 -1.34", "Ru 2.34 2.37 1.15", "Ru 2.48 -2.05 -1.52", "Ru -2.66 -1.91 -1.44", "Ru -0.09 -2.03 3.16"]}, "in_the_perfect_crystal": {"nearest_atoms": "12 Ru at 2.60–2.67 Å", "ang_off_its_site": 0.0, "host_atoms_that_moved_over_0.3_bonds": 0, "Lowdin_charge_e": 0.33, "moment_added_to_the_cell_muB": 0.0, "atoms": ["Mn 0.00 0.00 0.00", "Ru 0.00 -2.10 1.53", "Ru 0.00 2.10 1.53", "Ru 1.33 -2.10 -0.77", "Ru -1.33 -2.10 -0.77", "Ru 1.33 2.10 -0.77", "Ru -1.33 2.10 -0.77", "Ru -2.67 0.00 0.00", "Ru 2.67 0.00 0.00", "Ru -1.34 0.00 2.31", "Ru 1.34 0.00 2.31", "Ru -1.33 0.00 -2.31", "Ru 1.33 0.00 -2.31", "Ru 2.69 -2.12 1.55", "Ru 2.69 2.12 1.55", "Ru -2.69 -2.12 1.55", "Ru -2.69 2.12 1.55", "Ru 0.00 -2.12 -3.11", "Ru 0.00 2.12 -3.11"]}}, "notes_on_the_results": {"doubts": ["The defect's moment in the perfect crystal is 1.6 μB in r²SCAN, but its structure was relaxed with 0.0."]}, "run_times": ["PBEsol relaxation of the host alone in the dipole's cell, with a search for lower electronic states, in our DFT code (744 atoms): 293 s on one H200.", "a search of a defect's sites and shapes, with the learned potential PET-OMat, 2 runs (256 to 744 atoms): 56 to 112 s each on 16 vCPUs (AMD EPYC, Intel Xeon).", "PBEsol relaxation of the defect in the dipole's cell, with a search for lower electronic states, in our DFT code (744 atoms): 468 s on one H100.", "PBEsol relaxation of the defect in the dipole's cell, with a search for lower electronic states, in our DFT code, 4 runs (744 atoms): 198 to 300 s each on one H200.", "PBEsol single point of the host alone in the dipole's cell, on a finer mesh, in our DFT code (744 atoms): 91 s on one H200.", "PBEsol single point of the defect in the dipole's cell, on a finer mesh, in our DFT code, 2 runs (744 atoms): 245 to 328 s each on one H200.", "r²SCAN single point of the defect in the dipole's cell, with a search for lower electronic states, in our DFT code (744 atoms): 196 s on one H100.", "r²SCAN single point of the host alone in the dipole's cell, with a search for lower electronic states, in our DFT code (744 atoms): 313 s on one H200.", "RPBE single point of the defect in the dipole's cell, with a search for lower electronic states, in our DFT code (744 atoms): 133 s on one H200.", "RPBE single point of the host alone in the dipole's cell, with a search for lower electronic states, in our DFT code (744 atoms): 185 s on one H200.", "PBEsol relaxation of the host alone in the perfect supercell, with a search for lower electronic states, in our DFT code (256 atoms): 671 s on 16 vCPUs (AMD EPYC).", "PBEsol relaxation of the defect in the perfect supercell, with a search for lower electronic states, in our DFT code (256 atoms): 1,307 s on 16 vCPUs (AMD EPYC).", "PBEsol single point of the host alone in the perfect supercell, on a finer mesh, in our DFT code (256 atoms): 28 s on one H200.", "PBEsol single point of the defect in the perfect supercell, on a finer mesh, in our DFT code (256 atoms): 25 s on one H200.", "r²SCAN single point of the defect in the perfect supercell, with a search for lower electronic states, in our DFT code (256 atoms): 879 s on 16 vCPUs (AMD EPYC).", "r²SCAN single point of the host alone in the perfect supercell, with a search for lower electronic states, in our DFT code (256 atoms): 1,040 s on 16 vCPUs (AMD EPYC).", "RPBE single point of the defect in the perfect supercell, with a search for lower electronic states, in our DFT code (256 atoms): 818 s on 16 vCPUs (AMD EPYC).", "RPBE single point of the host alone in the perfect supercell, with a search for lower electronic states, in our DFT code (256 atoms): 582 s on 16 vCPUs (AMD EPYC)."]}